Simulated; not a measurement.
{"reaction": "ZrCl4 + SiCl2 → Zr(SiCl3)Cl3", "what": "Insertion in the gas: SiCl2 inserts into the Zr–Cl bond.", "about": "One reaction of two uncharged molecules in the gas. The first is a precursor for atomic layer or chemical vapour deposition, a fragment of one or the product of its earlier exchanges, and the other a co-reactant, etchant, by-product or radical that it may meet. Such reactions run where doses overlap, and are only analogues of those on a surface. The reaction was listed by rule, so the same pair may react faster in another way, and its molecules may never have been made. Each is taken as a monomer, though some, such as BH3 and many of Al's, dimerise. Formulas show which atoms are joined, and no multiple bonds.", "method": {"program": "PySCF 2.15.1, in Gaussian basis sets with density fitting. Elements beyond Kr have scalar-relativistic core potentials, and lighter ones no relativity.", "search": "The learned potential OrbMol-v2 searched each molecule's shapes, conformers and spins. It sought the path from random guesses with the bonds half made, and by drawing the free molecules together, and followed each saddle down on both sides. Isomers of one complex are taken to interconvert freely.", "structures": "The lowest few forms of each molecule and the lowest path's saddles were relaxed in ωB97X-D3(BJ), in def2-TZVP with def2-SVP on C and H. So were that path's intermediates, and the reactants' complex and the deepest one where the potential binds them by over 34 kJ/mol, in one whole spin. That functional also gave the harmonic vibrations (by finite differences), the dipoles, the Mayer bond orders and the Hirshfeld charges, whose free atoms are spherical, spin-restricted Hartree–Fock ones.", "energies": "Single points on those structures in def2-TZVPD, with no counterpoise correction. ωB97M-V is the main method, and each molecule has the spin that is lowest in it. Open shells are unrestricted, and so is a singlet saddle, pair's complex or molecule with a partly filled d shell, where ωB97X-D3(BJ) finds that lower. Those states were tested for stability only in that functional, from which the others start. The d⁰ molecules of Cr, Ru and Os were tested too, unless a doubt says otherwise, but are taken as open shells only where all four functionals prefer that by 8 kJ/mol or more, since exact exchange favours it. Other singlet molecules are restricted and untested. r²SCAN has no exact exchange, and usually puts barriers too low. Spin–orbit coupling is left out, but for the levels of free O, OH and halogen atoms, which are from separate first-order PBE0 runs in our DFT code.", "CCSD(T)": "On restricted Hartree–Fock orbitals with a frozen core, in def2-TZVPP, plus MP2's change on going to def2-QZVPP. It isn't extrapolated to a complete basis. Transition metals' outer s and p shells, and the d shells of Ga to Br and In to I, are correlated in these valence bases with no counterpoise correction, which overbinds their saddles and complexes (by up to 26 kJ/mol, or 39%, in a few tests in MP2).", "thermal_terms": "Ideal gases at 1 bar, of rigid rotors with unscaled harmonic vibrations, each in one conformer. The entropy of modes under about 100 cm⁻¹ is damped by Grimme's formula. All the methods share these terms.", "rates": "Transition-state theory from the free reactants over each saddle, with Eckart's tunnelling. That is in series with their meeting, as hard spheres 5 Å across, and with the products' parting, by detailed balance with such a meeting (or for a single product, with its falling apart at kT/h). They're forward rates, in the limit of high pressure, with any complex in a steady state. An error of 10 kJ/mol changes one eightfold at 300 °C. The shared entropies' error can be tenfold too, and isn't in the spread."}, "known_errors": ["Against measurements on small molecules, ωB97M-V missed three of our five marks. Its reaction enthalpies are off by 7 kJ/mol on average (8%) in 27 cases with no transition metal, which passed, and by 20 (24%) in 14 with one, which missed. Its 16 rates of abstraction are off threefold on average, which passed. Its 12 other rates are off twentyfold, and their changes between like cases by 106%, which missed. The worst are its only two of transition metals: Ti(NMe2)4 with NH3 is ten million times too slow, for no known reason, and Fe(CO)4 with H2, which changes spin, 20,000 times too fast. Its 20 activation energies are off by 7 kJ/mol (42%), which missed. In that order CCSD(T), which lacks that Ti case, is off by 6%, 16%, elevenfold, eightfold and 21%. Four more cases have no calculated rate. Nearly all the rates are of silanes and germanes, and none is of Mo, W, Ru, Rh or Ir, nor of an exchange between centres, a silylation, an addition to an oxo or a transfer of O.", "In 47 random cases with a rate, most of them small, a separate search from other random starts gave one over ten times higher in 1 (2%), by 300,000 times, and over ten times lower in 2.", "DFT refines only the potential's lowest saddle for a stage, unless that fails. "], "molecules": {"ZrCl4": {"spin": "singlet", "reacting_bonds": ["Zr–Cl 2.31 Å, order 1.12"], "charges_e": ["Zr +0.63"], "dipole_D": 0.01, "symmetry_number": 12}, "SiCl2": {"spin": "singlet", "dipole_D": 0.89, "symmetry_number": 2}, "Zr(SiCl3)Cl3": {"spin": "singlet", "reacting_bonds": ["Zr–Si 2.64 Å, order 0.79", "Si–Cl 2.18 Å, order 0.85"], "charges_e": ["Zr +0.50", "Si +0.20"], "dipole_D": 1.26, "symmetry_number": 1}}, "the_parted_bond_in_the_product": "Zr–Cl 2.67 Å, order 0.44", "reaction_enthalpy_at_298_K_kJ_mol": {"ωB97M-V": -36.2, "PW6B95-D3(BJ)": -47.2, "PBE0-D3(BJ)": -57.9, "r²SCAN-D4": -53.9, "CCSD(T)": -41.3, "range": "21.7 kJ/mol, 46% of their mean size", "signs": "agree"}, "of_which_zero_point_kJ_mol": 5.1, "reaction_entropy_at_298_K_J_mol_K": -156.7, "ωB97M-V_reaction_free_energy_at_1_bar_kJ_mol": {"100 °C": 23.2, "200 °C": 40.0, "300 °C": 56.8, "400 °C": 73.6}, "paths": [{"whole_spin": "singlet", "tries": 64, "path": "The lowest found. A lower one may exist.", "stages": [{"no_barrier": "On the potential the free reactants can fall together into the product with no barrier. ωB97X-D3(BJ) single points at 18 places on that approach, from +1 to -78 kJ/mol over those molecules in their lowest spins, show none over 4 kJ/mol, though one between two of them wouldn't show, and that functional and basis tend to bind more than ωB97M-V does."}], "lowest_complexes_found": [{"what": "the reactants' complex", "enthalpy_over_the_free_reactants_at_298_K_kJ_mol": {"ωB97M-V": -68.4, "PW6B95-D3(BJ)": -75.4, "PBE0-D3(BJ)": -69.8, "r²SCAN-D4": -63.5, "range": "11.9 kJ/mol, 17% of their mean size", "signs": "agree"}, "entropy_at_298_K_J_mol_K": -177.4, "parting": ["Zr–Cl 2.67 Å, order 0.42"], "forming": ["Zr–Si 3.27 Å, order 0.03", "Si–Cl 2.24 Å, order 0.84"], "other_bonds_between_the_two": ["Zr–Cl 2.68 Å, order 0.42", "Zr–Cl 2.68 Å, order 0.42"], "charge_on_the_first_reactants_atoms_e": -0.11}]}], "rates": {"no_saddle": "The methods enter only by the reaction's free energy, so their agreement says nothing of the rate's error.", "°C": [100, 200, 300, 400], "log10_rate_constant_cm3_per_molecule_and_s": {"ωB97M-V": [-9.9, -10.6, -11.2, -11.6], "PW6B95-D3(BJ)": [-9.6, -9.8, -10.3, -10.8], "PBE0-D3(BJ)": [-9.6, -9.5, -9.7, -10.0], "r²SCAN-D4": [-9.6, -9.6, -9.8, -10.3], "CCSD(T)": [-9.7, -10.2, -10.8, -11.2], "range": [0.3, 1.1, 1.5, 1.6]}, "ωB97M-V_log10_chance_per_collision": [-0.3, -1.1, -1.7, -2.1], "ωB97M-V_limited_at_300_°C_by": "the product's own free energy, as it can't fall apart faster than kT/h, so this is only a ceiling"}, "doubts": ["A single product has to lose its energy in collisions, so at a reactor's low pressure the rate can be far lower, or the product may fall apart in another way."], "notes_on_the_results": {"doubts": ["In the product the parted bond is only 0.36 Å longer than it was, so some of it remains, as a bridge or as in a σ complex."]}, "run_times": ["search over shapes, conformers and spins, with the learned potential OrbMol-v2, 3 runs (3 to 8 atoms): 10 to 23 s each on 4 vCPUs (AMD EPYC, Intel Xeon).", "ωB97X-D3(BJ) relaxations and vibrations, and single points in four functionals, in PySCF (5 atoms): 164 s on 8 vCPUs (AMD EPYC).", "ωB97X-D3(BJ) relaxations and vibrations, and single points in four functionals, in PySCF (3 atoms): 74 s on 4 vCPUs (AMD EPYC).", "ωB97X-D3(BJ) relaxations and vibrations, and single points in four functionals, in PySCF (8 atoms): 809 s on 16 vCPUs (AMD EPYC).", "search for a reaction's path, with the learned potential OrbMol-v2 (8 atoms): 152 s on 16 vCPUs (AMD EPYC).", "ωB97X-D3(BJ) single points along a path, in PySCF (8 atoms): 241 s on 16 vCPUs (Intel Xeon).", "ωB97X-D3(BJ) relaxation of a complex, its vibrations, and single points in four functionals, in PySCF (8 atoms): 665 s on 16 vCPUs (AMD EPYC).", "CCSD(T) in a triple-zeta basis, and MP2 in that and a quadruple-zeta one, in PySCF (5 atoms): 273 s on 8 vCPUs (AMD EPYC).", "CCSD(T) in a triple-zeta basis, and MP2 in that and a quadruple-zeta one, in PySCF (3 atoms): 32 s on 4 vCPUs (AMD EPYC).", "CCSD(T) in a triple-zeta basis, and MP2 in that and a quadruple-zeta one, in PySCF (8 atoms): 2,451 s on 16 vCPUs (AMD EPYC)."]}